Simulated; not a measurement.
{"material": "R-3m LiCoO₂(10-14) on I4/mmm SnF₄(001)", "family": "junctions of semiconductors and insulators", "design": {"substrate": "SnF4", "film": "LiCoO2", "fit": 1}, "method": "One abrupt interface between two stoichiometric slabs in vacuum, at 0 K, with the film strained to the substrate. Each crystal was relaxed beforehand in r²SCAN+rVV10 in VASP. The learned potential PET-MAD ranked its faces and endings, and with D3 chose the arrangement, and but for a ferromagnet set the film's thinning and inner displacements and each slab's far face, which DFT holds as they are. r²SCAN+rVV10 in our DFT code (PAW, 480 eV, dipole correction) relaxed up to 6 Å on each side of the interface, and the same atoms of each slab alone, for up to three pairs of endings. The values are those of the pair with the highest work of separation less what its two cuts cost in the potential. Band edges are those of the unstrained bulk crystals in HSE06, plus any spin–orbit shift from r²SCAN in VASP, lined up by the atoms' potentials in each slab's middle, and followed to the interface along any field there.", "check_against_measurements": {"summary": "The valence offsets were compared with published measurements on 103 pairs, whatever face was measured, and the conduction offsets on 40, many of them derived from measured gaps. They were 0.91 and 0.93 eV off (root mean square). Half of the valence offsets were within 0.38 eV, but 19 missed by over 1 eV, and the worst by 3.9 eV. Sorted afterwards, those with a face that is said to be made neutral by a partly filled plane, or with a warning of a field, did no better than predicting no change, and those with a gap of over 6 eV were about 1.2 eV off. The work and the dipole are unchecked. About a fifth of the library was added after this comparison: most of its magnets, ordered alloys and semimetals, every crystal of over 24 atoms, and those with Pr, Nd or a noble gas.", "properties": {"valence offset": {"bar": "missed, with a mean error in a change of 0.92 eV, against a bar of 0.35 and 1.76 for predicting no change", "least_change_taken_as_resolved": "0.95 eV"}, "conduction offset": {"bar": "missed, with a mean error in a change of 0.70 eV, against a bar of 0.35 and 1.42 for predicting no change", "least_change_taken_as_resolved": "0.95 eV"}}}, "known_limit": "Our DFT code often warns that a k-mesh, which is shifted off Γ, lacks the crystal's symmetry. For 107 bulk crystals with that warning, the HSE06 gaps were within 0.1 eV of VASP's. Its effect on the slabs is untested.", "warnings": ["Nothing tests whether the two crystals would react, or whether this interface could be grown. Other faces, endings or oxygen contents can give very different values."], "caution": "Some of these results are doubtful; see the notes after them.", "substrate": {"formula": "SnF4", "space_group": "I4/mmm", "lattice_lengths_A": [4.065, 4.065, 7.606], "face": "(001)", "cells_in_the_ending": 1, "outer_planes_before_relaxing": "F, SnF₂ at 1.9 Å", "hse06_gap_eV": 5.54, "spin_orbit_coupling_included": true, "bare_ionisation_energy_eV": 12.5, "bare_electron_affinity_eV": 6.96}, "film": {"formula": "LiCoO2", "space_group": "R-3m", "lattice_lengths_A": [2.803, 2.803, 13.86], "face": "(10-14)", "cells_in_the_ending": 1, "outer_planes_before_relaxing": "LiCoO₂, LiCoO₂ at 2.1 Å", "hse06_gap_eV": 4.25, "spin_orbit_coupling_included": false, "bare_ionisation_energy_eV": 6.47, "bare_electron_affinity_eV": 2.21}, "fit": "2 cells of LiCoO₂(10-14) on 2 of SnF₄(001), with [20-2-1] along [110], in 33.0 Å² and 122 atoms; the film is strained by +2.5% and +1.9% in the plane and −1.3% along its normal", "values": {"valence_offset_eV": 3.58, "conduction_offset_eV": 2.29, "work_of_separation_J_per_m2": 0.58, "shortest_distance_across_A": 1.9, "interface_dipole_eV": -2.45, "alignment": "staggered (type II), with the lower conduction edge in SnF₄ and the higher valence edge in LiCoO₂"}, "standard_errors": {}, "definitions": {"valence_offset_eV": "The film's valence edge less the substrate's.", "conduction_offset_eV": "The film's conduction edge less the substrate's.", "work_of_separation_J_per_m2": "The energy to part the interface into two relaxed slabs, with the film still strained.", "shortest_distance_across_A": "The shortest distance between an atom of the substrate and one of the film.", "interface_dipole_eV": "How far joining raises the film's levels against the substrate's, from where a common vacuum level puts them."}, "search": ["the learned potential PET-MAD, with D3's dispersion, relaxed 32 placings, and has a work of separation of 0.81 J/m² for this one", "SnF₄ ends, before relaxing and in one cell of its face, in F, SnF₂ at 1.9 Å", "LiCoO₂ ends, before relaxing and in one cell of its face, in LiCoO₂, LiCoO₂ at 2.1 Å"], "other_endings": [], "bonding": "shortest distance across 1.90 Å (Li–F, the film's atom first); contacts within 1.17 times their covalent radii and 0.7 Å of both atoms' shortest: Li–F 3.0 per nm² at 1.90 Å, Co–F 3.0 per nm² at 2.03 Å", "structure": {"cell_A": [[4.065, 4.065, 0.0], [-4.065, 4.065, 0.0], [0.0, 0.0, 50.4]], "symbols": "F Sn F F F F Sn F F F F Sn F F F F Sn F F F F Sn F F F F Sn F F F F Sn F F F F Sn F F F F Sn F F F F Sn F F F O Li Co O O Li Co O O Li Co O O Li Co O O Li Co O O Li Co O O Li Co O O Li Co O O Li Co O O Li Co O O Li Co O O Li Co O O Li Co O O Li Co O O Li Co O O Li Co O O Li Co O O Li Co O", "substrate_atoms": 50, "positions_from_the_learned_potential_A": [[4.05, 4.07, 6.75], [-0.0, 8.13, 8.62], [-0.0, 2.03, 8.61], [-2.04, 4.06, 8.61], [4.06, 4.07, 10.51], [2.03, 2.03, 10.65], [2.03, 2.03, 12.54], [-2.03, 4.06, 12.54], [0.0, 2.03, 12.54], [2.03, 2.03, 14.44], [0.0, 0.0, 14.44], [0.0, 0.0, 16.34], [0.0, 2.03, 16.34], [-2.03, 4.06, 16.34], [4.06, 4.06, 18.24], [2.03, 2.03, 18.24], [2.03, 2.03, 20.14], [-2.03, 4.06, 20.14], [0.0, 2.03, 20.14], [2.03, 2.03, 22.07], [4.04, 4.05, 22.02], [-4.05, 4.07, 23.9], [0.01, 2.04, 24.05], [-2.02, 4.07, 24.04], [-4.0, 4.12, 25.81], [-0.01, 4.07, 6.75], [-0.0, 4.06, 8.62], [-0.0, 6.09, 8.61], [2.03, 4.06, 8.61], [-0.0, 4.07, 10.51], [2.03, 6.1, 10.65], [-2.03, 2.03, 12.54], [2.03, 4.06, 12.54], [0.0, 6.1, 12.54], [2.03, 6.1, 14.44], [0.0, 4.06, 14.44], [0.0, 4.06, 16.34], [0.0, 6.1, 16.34], [2.03, 4.06, 16.34], [-0.0, 4.06, 18.24], [-2.03, 2.03, 18.24], [-2.03, 2.03, 20.14], [2.03, 4.06, 20.14], [0.0, 6.1, 20.14], [-2.03, 2.04, 22.07], [0.02, 4.09, 22.05], [0.01, 4.07, 23.94], [0.02, 6.1, 24.13], [2.04, 4.06, 24.13], [-0.06, 4.0, 25.88], [-1.82, 4.28, 43.64], [-3.91, 4.21, 43.65], [-1.96, 6.17, 43.56], [-0.01, 6.08, 43.57], [-1.83, 6.29, 41.74], [-1.99, 4.1, 41.68], [0.08, 6.18, 41.67], [2.01, 6.07, 41.6], [0.17, 6.26, 39.75], [-1.97, 6.16, 39.69], [-4.0, 4.12, 39.69], [-2.08, 4.02, 39.64], [-3.91, 4.21, 37.78], [0.05, 6.14, 37.73], [-1.98, 4.11, 37.73], [-0.06, 4.01, 37.67], [-1.89, 4.2, 35.82], [-4.03, 4.1, 35.76], [-2.0, 6.13, 35.77], [-0.07, 6.03, 35.71], [-1.9, 6.22, 33.86], [-2.01, 4.09, 33.8], [0.02, 6.12, 33.8], [1.95, 6.02, 33.75], [0.11, 6.21, 31.9], [2.03, 2.03, 31.84], [-4.06, 4.07, 31.84], [-2.13, 3.96, 31.8], [-3.97, 4.16, 29.95], [0.02, 6.11, 29.82], [-2.05, 4.05, 29.87], [-0.13, 3.94, 29.77], [-1.96, 4.14, 27.99], [3.94, 3.98, 27.68], [-2.05, 6.08, 27.98], [-0.17, 5.94, 27.91], [0.22, 2.25, 43.64], [-1.88, 2.18, 43.65], [0.07, 4.14, 43.56], [2.02, 4.05, 43.57], [0.2, 4.26, 41.74], [0.04, 2.07, 41.68], [2.12, 4.15, 41.67], [-0.03, 8.1, 41.6], [2.2, 4.23, 39.75], [0.06, 4.12, 39.69], [-1.97, 2.09, 39.69], [-0.04, 1.99, 39.64], [-1.88, 2.18, 37.78], [2.08, 4.11, 37.73], [0.05, 2.08, 37.73], [1.98, 1.98, 37.67], [0.14, 2.17, 35.82], [-1.99, 2.07, 35.76], [0.04, 4.1, 35.77], [1.96, 4.0, 35.71], [0.13, 4.19, 33.86], [0.03, 2.05, 33.8], [2.06, 4.09, 33.8], [3.98, 3.99, 33.75], [2.15, 4.17, 31.9], [-0.0, 4.06, 31.82], [-2.03, 2.04, 31.84], [-0.1, 1.93, 31.8], [-1.93, 2.13, 29.94], [2.05, 4.09, 29.82], [-0.02, 2.01, 29.87], [-2.17, 5.95, 29.81], [0.08, 2.1, 27.99], [1.89, 5.99, 27.83], [-0.03, 4.03, 27.91], [1.88, 3.89, 27.91]], "relaxed_positions_A": [[4.05, 4.07, 6.75], [-0.0, 8.13, 8.62], [-0.0, 2.03, 8.61], [-2.04, 4.06, 8.61], [4.06, 4.07, 10.51], [2.03, 2.03, 10.65], [2.03, 2.03, 12.54], [-2.03, 4.06, 12.54], [0.0, 2.03, 12.54], [2.03, 2.03, 14.44], [0.0, 0.0, 14.44], [0.0, 0.0, 16.34], [0.0, 2.03, 16.34], [-2.03, 4.06, 16.34], [4.06, 4.06, 18.24], [2.03, 2.03, 18.24], [2.03, 2.03, 20.14], [-2.03, 4.06, 20.14], [0.0, 2.03, 20.14], [2.03, 2.03, 22.05], [4.04, 4.04, 22.01], [-4.07, 4.06, 23.91], [-0.0, 2.03, 24.01], [-2.03, 4.06, 24.01], [-4.0, 4.12, 25.83], [-0.01, 4.07, 6.75], [-0.0, 4.06, 8.62], [-0.0, 6.09, 8.61], [2.03, 4.06, 8.61], [-0.0, 4.07, 10.51], [2.03, 6.1, 10.65], [-2.03, 2.03, 12.54], [2.03, 4.06, 12.54], [0.0, 6.1, 12.54], [2.03, 6.1, 14.44], [0.0, 4.06, 14.44], [0.0, 4.06, 16.34], [0.0, 6.1, 16.34], [2.03, 4.06, 16.34], [0.0, 4.06, 18.24], [-2.03, 2.03, 18.24], [-2.03, 2.03, 20.14], [2.03, 4.06, 20.14], [0.0, 6.1, 20.14], [-2.03, 2.03, 22.05], [0.02, 4.08, 22.03], [0.0, 4.06, 23.93], [0.0, 6.09, 24.11], [2.03, 4.06, 24.11], [-0.09, 3.98, 25.88], [-1.83, 4.27, 43.62], [-3.92, 4.2, 43.63], [-1.97, 6.16, 43.54], [-0.02, 6.07, 43.55], [-1.84, 6.29, 41.72], [-2.0, 4.09, 41.66], [0.07, 6.17, 41.64], [2.0, 6.06, 41.57], [0.16, 6.25, 39.72], [-1.98, 6.15, 39.67], [-4.01, 4.12, 39.67], [-2.09, 4.02, 39.61], [-3.92, 4.21, 37.76], [0.04, 6.14, 37.7], [-1.99, 4.1, 37.7], [-0.07, 4.0, 37.65], [-1.9, 4.19, 35.8], [-4.04, 4.09, 35.74], [-2.0, 6.12, 35.74], [-0.08, 6.02, 35.69], [-1.91, 6.21, 33.83], [-2.02, 4.08, 33.78], [0.01, 6.11, 33.78], [1.94, 6.01, 33.72], [0.11, 6.2, 31.88], [2.03, 2.03, 31.84], [-4.06, 4.07, 31.82], [-2.13, 3.96, 31.77], [-3.97, 4.16, 29.92], [0.02, 6.12, 29.83], [-2.05, 4.05, 29.85], [-0.12, 3.94, 29.76], [-1.95, 4.15, 27.98], [3.98, 3.99, 27.72], [-2.04, 6.09, 27.97], [-0.17, 5.94, 27.89], [0.21, 2.24, 43.62], [-1.88, 2.17, 43.63], [0.06, 4.13, 43.54], [2.01, 4.04, 43.55], [0.19, 4.25, 41.72], [0.03, 2.06, 41.66], [2.11, 4.14, 41.64], [-0.04, 8.09, 41.57], [2.19, 4.22, 39.72], [0.05, 4.12, 39.67], [-1.98, 2.08, 39.67], [-0.05, 1.98, 39.61], [-1.89, 2.17, 37.76], [2.07, 4.1, 37.7], [0.04, 2.07, 37.7], [1.97, 1.97, 37.65], [0.13, 2.16, 35.8], [-2.0, 2.06, 35.74], [0.03, 4.09, 35.74], [1.95, 3.99, 35.69], [0.12, 4.18, 33.83], [0.02, 2.05, 33.78], [2.05, 4.08, 33.78], [3.97, 3.98, 33.72], [2.14, 4.17, 31.88], [0.0, 4.07, 31.82], [-2.03, 2.04, 31.82], [-0.1, 1.93, 31.77], [-1.93, 2.13, 29.92], [2.05, 4.09, 29.83], [-0.01, 2.02, 29.85], [-2.17, 5.96, 29.79], [0.09, 2.12, 27.98], [1.93, 6.01, 27.86], [-0.02, 4.04, 27.9], [1.87, 3.89, 27.89]], "largest_force_eV_per_A": 0.012}, "notes_on_the_results": {"warnings": ["The slab of LiCoO₂ carries a field, by which its levels are put 0.15 eV higher at the interface than in its middle. The values are less sure for that.", "The joined cell has next to no gap in r²SCAN, so the offsets depend on how the states there are filled."]}, "run_times": ["structure search with the learned potential PET-MAD and D3 (122 atoms): 412 s on 16 vCPUs (AMD EPYC).", "r²SCAN+rVV10 potentials and edges of a bulk crystal in our DFT code, 2 runs (4 to 5 atoms): 5 to 6 s each on 16 vCPUs (AMD EPYC).", "HSE06 band edges of a bulk crystal in our DFT code, 2 runs (4 to 5 atoms): 6 s each on 16 vCPUs (AMD EPYC).", "r²SCAN+rVV10 relaxation of a slab in our DFT code, 3 runs (50 to 122 atoms): 191 to 404 s each on 16 vCPUs (AMD EPYC, Intel Xeon).", "r²SCAN+rVV10 single point of a slab in our DFT code, 3 runs (50 to 122 atoms): 26 to 111 s each on 16 vCPUs (AMD EPYC)."]}